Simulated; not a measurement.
{"formula": "Ba3NbP3O", "space_group": "Pnma", "property": "band gap", "method": {"name": "HSE06, without phonons or spin–orbit coupling, but for the values that name the coupling", "program": "dft", "known_error": "In our tests on 150 semiconductors to which it gave 1 to 4 eV, HSE06 missed the measured gap by 0.3 eV on average, and was up to about 1 eV too narrow in ionic ones."}, "notes": ["HSE06's band edges were sought on its k-mesh, at points where the ground state's bands lie at or near their edges, and where its own levels pointed to a narrower gap. So a place that symmetry doesn't fix is usually taken from those bands, and is only rough.", "Coordinates of k are in the reciprocal axes of the conventional cell."], "structure": {"cell": {"a": 6.634, "b": 10.927, "c": 13.254}, "sites": [["Ba", "4c", 0.2242, 0.25, 0.1287], ["Ba", "8d", 0.2464, 0.5449, 0.3675], ["Nb", "4c", 0.1654, 0.25, 0.5458], ["P", "4c", 0.2262, 0.25, 0.3689], ["P", "8d", 0.2369, 0.5578, 0.1161], ["O", "4c", 0.3827, 0.25, 0.9465]], "relaxed_in": "r²SCAN+rVV10", "starting_structure": "a guess, made by putting other elements into another crystal's structure, and relaxing or resizing it with learned potentials"}, "values": {"band_gap_eV": 1.72, "gap_type": "indirect", "valence_top_at": "Γ", "conduction_bottom_at": "near k = (0, 0.34, 0.17)", "least_direct_gap_eV": 1.76, "least_direct_gap_at": "near k = (0, 0.22, 0)", "band_gap_with_spin_orbit_eV": 1.72}, "ground_state": {"method": "r²SCAN+rVV10", "program": "dft", "energy_above_hull_meV_per_atom": 0, "band_gap_eV": 1.35, "magnetic_order": "none"}, "notes_on_the_results": {"notes": ["At their nearest, the two edges' k-points lie 0.21 Å⁻¹ apart.", "Spin–orbit coupling doesn't change the gap in r²SCAN on this structure, and so is taken not to change HSE06's."]}, "run_times": {"this_property": ["HSE06 single point with band energies (32 atoms, 8 k-points, bands at 6 k-points): 68 s on 32 vCPUs (AMD EPYC).", "r²SCAN single point (32 atoms, 12 k-points): 29 s on 4 vCPUs (AMD EPYC).", "r²SCAN single point (32 atoms, 54 k-points): 19 s on 16 vCPUs (AMD EPYC).", "r²SCAN single point with band energies, 3 runs (32 atoms, 12 k-points): from 17 s (bands at 10 k-points) to 36 s (bands at 40 k-points) on 16 vCPUs, summing to 77 s.", "r²SCAN+SOC single point with band energies (32 atoms, 12 k-points, with a search for the band edges over many further k-points): 50 s on 16 vCPUs (AMD EPYC).", "Together these used 77 vCPU-minutes.", "Of these, the runs added for a study of the band edges with spin–orbit coupling (methods run: r²SCAN, r²SCAN+SOC) used 41 vCPU-minutes.", "A calculation may also rest on runs that weren't added for it."]}}